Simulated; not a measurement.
{"formula": "Y2NiAu3", "space_group": "Pmm2", "property": "Bader charges", "method": {"name": "r²SCAN, with Bader's analysis of the density", "program": "our DFT code", "known_error": "In our tests on over 100 crystals, our DFT code's and VASP's mean charges of an element differed by 0.01 e in the median, and by about 0.3 e at most, in perchlorates, where our DFT code's match a calculation with all the electrons."}, "notes": ["Sites are numbered by element in the order of the structure's list, and are given only where an element's atoms differ by 0.05 e or more.", "A Bader charge is not an oxidation state: in a salt it's usually smaller, and in an alloy it also counts how the atoms share the space.", "Our own script averages the atoms' charges, and gives any maximum of the density on a bond between two like atoms of a non-metal or metalloid to those atoms.", "Electrons between the atoms, as in an electride, count as an atom's unless the density has a maximum there.", "The values leave out spin–orbit coupling."], "caution": "The crystal's structure or ground state is in some doubt; see the notes after the results.", "structure": {"cell": {"a": 3.569, "b": 4.145, "c": 8.454}, "sites": [["Y", "1a", 0, 0, 0], ["Y", "1b", 0, 0.5, 0.4625], ["Ni", "1c", 0.5, 0, 0.327], ["Au", "1c", 0.5, 0, 0.6236], ["Au", "1d", 0.5, 0.5, 0.1598], ["Au", "1d", 0.5, 0.5, 0.8332]], "relaxed_in": "r²SCAN", "starting_structure": "a guess, made by putting other elements into a known structure and scaling its cell"}, "values": {"mean_charges_e": {"Y": 1.81, "Ni": -0.49, "Au": -1.05}, "charges_of_unlike_sites_e": {"Au1": -0.98, "Au2": -1.23, "Au3": -0.93}, "mean_basin_volumes_Å3": {"Y": 15.2, "Ni": 17.2, "Au": 25.8}}, "ground_state": {"method": "r²SCAN", "program": "our DFT code", "energy_above_hull_meV_per_atom": 114, "magnetic_order": "none"}, "notes_on_the_results": {"notes": ["The remaining notes are on the crystal's structure and ground state.", "The crystal's relaxation moved far from the starting structure."]}, "run_times": {"this_property": ["Our DFT code, r²SCAN single point with Bader charges (6 atoms, 700 k-points): 42 s on 4 vCPUs (AMD EPYC)."]}}